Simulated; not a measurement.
{"formula": "RuW2Se4", "space_group": "P-1", "property": "effective masses", "method": {"name": "r²SCAN without spin–orbit coupling or phonons, as the bare bands' conductivity masses, averaged over each edge's carriers at 300 K", "program": "The DFT code and BoltzTraP2 26.3.1", "known_error": "We have no test on the edges of a gap that may lie between d levels, whose masses depend strongly on the functional."}, "notes": ["A carrier's mass is the harmonic mean over directions.", "The distance to the next band is the least at one k-point, among the states within 0.1 eV of the edge.", "Spin–orbit coupling on its heavy atoms can change the masses markedly.", "Coordinates of k are in the reciprocal axes of the conventional cell."], "structure": {"cell": {"a": 6.695, "b": 6.688, "c": 6.844, "alpha": 94.29, "beta": 92.15, "gamma": 94.02}, "sites": [["Ru", "2i", 0.0899, 0.4492, 0.2634], ["W", "2i", 0.0418, 0.2358, 0.9101], ["W", "2i", 0.2633, 0.5847, 0.9485], ["Se", "2i", 0.1276, 0.8717, 0.7701], ["Se", "2i", 0.217, 0.3774, 0.6194], ["Se", "2i", 0.2881, 0.7789, 0.2833], ["Se", "2i", 0.3703, 0.2677, 0.1213]], "relaxed_in": "r²SCAN", "starting_structure": "a guess, made by putting other elements into another crystal's structure, and relaxing or resizing it with learned potentials"}, "values": {"electron_mass_mₑ": 1.1, "electron_masses_by_direction_mₑ": {"at 12° from c": 0.74, "at 13° from a": 0.89, "at 15° from the normal to the ac plane": 3.9}, "electron_density_of_states_mass_mₑ": 1.9, "effective_density_of_conduction_states_at_300_K_per_cm3": 6.7e+19, "conduction_bottom_at": "Γ", "distance_to_the_next_conduction_band_eV": 0.34, "hole_mass_mₑ": 0.93, "hole_masses_by_direction_mₑ": {"at 8° from c": 0.66, "at 13° from the normal to the ac plane": 0.92, "at 8° from the normal to the bc plane": 1.6}, "hole_density_of_states_mass_mₑ": 1.5, "effective_density_of_valence_states_at_300_K_per_cm3": 4.5e+19, "valence_top_at": "near k = (0.1, 0.08, 0.14)", "distance_to_the_next_valence_band_eV": 0.18}, "ground_state": {"method": "r²SCAN", "program": "dft", "energy_above_hull_meV_per_atom": 0, "magnetic_order": "none"}, "notes_on_the_results": {"notes": ["The remaining notes are on the crystal's structure and ground state.", "At its size, the gap in r²SCAN is typically 20 to 40% too narrow, by our tests, and can be under half the real one."]}, "run_times": {"this_property": ["r²SCAN single point with band energies, 6 runs (14 atoms, 90 k-points): from 11 s (bands at 1 k-point) to 34 s (bands at 320 k-points) on 16 vCPUs (AMD EPYC), summing to 2.2 min.", "BoltzTraP2, band interpolation and Boltzmann transport (14 atoms, 5 bands, 608 irreducible k-points): 6 s on 4 vCPUs (Intel Xeon).", "Together these used 35 vCPU-minutes."]}}